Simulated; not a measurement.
{"formula": "RaSn2Cl6", "space_group": "C2/m", "property": "Bader charges", "method": {"name": "r²SCAN+rVV10, with Bader's analysis of the density", "program": "our DFT code", "known_error": "In our tests on over 100 crystals, our DFT code's and VASP's mean charges of an element differed by 0.01 e in the median, and by about 0.3 e at most, in perchlorates, where our DFT code's match a calculation with all the electrons."}, "notes": ["A Bader charge is not an oxidation state: in a salt it's usually smaller, and in an alloy it also counts how the atoms share the space.", "Our own script averages the atoms' charges, and gives any maximum of the density on a bond between two like atoms of a non-metal or metalloid to those atoms.", "The values leave out spin–orbit coupling.", "The remaining notes are on the crystal's structure and ground state.", "Nearly all the compounds of Ra from which the hull is built are copies of like elements' compounds, so a missing competing phase is likelier than usual.", "The gap of a halide in r²SCAN+rVV10 is typically 25 to 35% too narrow, by our tests."], "values": {"mean_charges_e": {"Ra": 1.68, "Sn": 1.3, "Cl": -0.71}, "mean_basin_volumes_Å3": {"Ra": 30.7, "Sn": 26.1, "Cl": 31.1}}, "structure": {"cell": {"a": 10.871, "b": 5.471, "c": 9.932, "beta": 113.02}, "sites": [["Ra", "2a", 0, 0, 0], ["Sn", "4i", 0.2185, 0, 0.6513], ["Cl", "4i", -0.0058, 0, 0.6717], ["Cl", "4i", 0.298, 0, 0.2981], ["Cl", "4i", 0.3237, 0, 0.939]], "relaxed_in": "r²SCAN+rVV10", "starting_structure": "a guess, made by putting other elements into another crystal's structure, with its cell estimated from like compounds, by learned potentials and a fit to DFT's volumes"}, "ground_state": {"method": "r²SCAN+rVV10", "program": "our DFT code", "energy_above_hull_meV_per_atom": 40, "magnetic_order": "none"}, "run_times": {"this_property": ["Our DFT code, r²SCAN+rVV10 single point with Bader charges (9 atoms, 192 k-points): 29 s on 16 vCPUs (Intel Xeon)."]}}